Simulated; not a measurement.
{"material": "P2₁/m PbTi₃O₇(100) on F-43m SiGe(110)", "family": "junctions of semiconductors and insulators", "design": {"substrate": "SiGe", "film": "PbTi3O7", "fit": 1}, "method": "One abrupt interface between two stoichiometric slabs in vacuum, at 0 K, with the film strained to the substrate. Indices are on the axes of each space group's standard setting. Each crystal was relaxed beforehand in r²SCAN+rVV10 in VASP. The learned potential PET-MAD ranked its faces and endings, and with D3 chose the arrangement, and but for magnetic metals and some other magnets set the film's thinning and inner displacements and each slab's far face, which DFT holds as they are. r²SCAN+rVV10 in our DFT code (PAW, 480 eV, dipole correction) relaxed up to 6 Å on each side of the interface, and the same atoms of each slab alone, for up to three pairs of endings. The values are those of the pair with the highest work of separation less the cost of its two cuts, which is the potential's less what the bare slabs gain in DFT. Band edges are those of the unstrained bulk crystals in HSE06, plus any spin–orbit shift from r²SCAN in VASP, lined up by the atoms' potentials in each slab's middle, and followed to the interface along any field there.", "check_against_measurements": {"summary": "The valence offsets were compared with published measurements on 103 pairs, whatever face was measured, and the conduction offsets on 40, many of them derived from measured gaps. They were 0.91 and 0.93 eV off (root mean square). Half of the valence offsets were within 0.38 eV, but 19 missed by over 1 eV, and the worst by 3.9 eV. Sorted afterwards, those with a face that is said to be made neutral by a partly filled plane, or with a warning of a field, did no better than predicting no change, and those with a gap of over 6 eV were about 1.2 eV off. The work and the dipole are unchecked. About a fifth of the library was added after this comparison: most of its magnets, ordered alloys and semimetals, every crystal of over 24 atoms, and those with Pr, Nd or a noble gas.", "properties": {"valence offset": {"bar": "missed, with a mean error in a change of 0.92 eV, against a bar of 0.35 and 1.76 for predicting no change", "least_change_taken_as_resolved": "0.95 eV"}, "conduction offset": {"bar": "missed, with a mean error in a change of 0.70 eV, against a bar of 0.35 and 1.42 for predicting no change", "least_change_taken_as_resolved": "0.95 eV"}}}, "known_limit": "Our DFT code often warns that a k-mesh, which is shifted off Γ, lacks the crystal's symmetry. For 107 bulk crystals with that warning, the HSE06 gaps were within 0.1 eV of VASP's. Its effect on the slabs is untested.", "warnings": ["Nothing tests how far the two crystals would react in time, or whether this interface could be grown. Other faces, endings or oxygen contents can give very different values."], "caution": "Some of these results are doubtful; see the notes after them.", "substrate": {"formula": "SiGe", "space_group": "F-43m", "lattice_lengths_A": [5.53, 5.53, 5.53], "face": "(110)", "cells_in_the_ending": 1, "outer_planes_before_relaxing": "SiGe, SiGe at 2.0 Å", "on_the_relaxed_bare_face": "each element's outermost atom lies at a depth of 0.0 Å for Ge and 0.8 Å for Si", "hse06_gap_eV": 1.01, "r2scan_rvv10_gap_without_spin_orbit_coupling_eV": 0.72, "spin_orbit_coupling_included": true, "bare_ionisation_energy_eV": 5.11, "bare_electron_affinity_eV": 4.1}, "film": {"formula": "PbTi3O7", "space_group": "P2_1/m", "lattice_lengths_A": [6.585, 3.808, 10.722], "face": "(100)", "cells_in_the_ending": 1, "outer_planes_before_relaxing": "PbO, O at 1.0 Å, TiO₂ at 1.6 Å, Ti at 2.0 Å (the cut goes through a plane of Pb₂O, and leaves it partly filled, with PbO)", "on_the_relaxed_bare_face": "each element's outermost atom lies at a depth of 0.0 Å for Pb, 0.2 Å for O and 1.8 Å for Ti", "note": "The lattice lengths are the unstrained crystal's, and the bare levels the strained film's.", "hse06_gap_eV": 3.29, "r2scan_rvv10_gap_without_spin_orbit_coupling_eV": 2.32, "spin_orbit_coupling_included": true, "bare_ionisation_energy_eV": 5.89, "bare_electron_affinity_eV": 2.61}, "fit": "1 cell of PbTi₃O₇(100) on 2 of SiGe(110), with [010] along [1-10], in 43.3 Å² and 118 atoms; the film is strained by +3.2% and +2.7% in the plane and −2.1% along its normal", "values": {"valence_offset_eV": -2.06, "conduction_offset_eV": 0.22, "work_of_separation_J_per_m2": 1.48, "shortest_distance_across_A": 1.64, "interface_dipole_eV": -1.27, "alignment": "straddling (type I), with the lower conduction edge in SiGe and the higher valence edge in SiGe"}, "standard_errors": {}, "definitions": {"valence_offset_eV": "The film's valence edge less the substrate's.", "conduction_offset_eV": "The film's conduction edge less the substrate's.", "work_of_separation_J_per_m2": "The energy to part the interface into two relaxed slabs, with the film still strained.", "shortest_distance_across_A": "The shortest distance between an atom of the substrate and one of the film.", "interface_dipole_eV": "How far joining raises the film's levels against the substrate's, from where a common vacuum level puts them."}, "search": ["the learned potential PET-MAD, with D3's dispersion, relaxed 32 placings, and has a work of separation of 1.51 J/m² for this one", "SiGe ends, before relaxing and in one cell of its face, in SiGe, SiGe at 2.0 Å", "PbTi₃O₇ ends, before relaxing and in one cell of its face, in PbO, O at 1.0 Å, TiO₂ at 1.6 Å, Ti at 2.0 Å (the cut goes through a plane of Pb₂O, and leaves it partly filled, with PbO)", "the far face of SiGe, away from the interface, is capped with hydrogen, which the count of atoms includes"], "other_endings": [], "bonding": "shortest distance across 1.64 Å (O–Si, the film's atom first); contacts within 1.17 times their covalent radii and 0.7 Å of both atoms' shortest: O–Si 2.3 per nm² at 1.64 Å, Pb–Si 2.3 per nm² at 2.76 Å, Pb–Ge 2.3 per nm² at 2.81 Å, Ti–Ge 2.3 per nm² at 2.87 Å", "structure": {"cell_A": [[3.911, 0.0, 0.0], [0.0, 11.061, 0.0], [0.0, 0.0, 57.6]], "symbols": "Ge Si Ge Si Ge Si Ge Si Ge Si Ge Si Ge Si Ge Si Ge Si Ge Si Ge Si Ge Si H H Ge Si Ge Si Ge Si Ge Si Ge Si Ge Si Ge Si Ge Si Ge Si Ge Si Ge Si Ge Si H H Pb O O O Ti O Ti O O Ti O O Ti O O Ti O Ti O O O Pb Pb O O O Ti O Ti O O Ti O O Ti O O Ti O Ti O O O Pb Pb O O O Ti O Ti O O Ti O O Ti O O Ti O Ti O O O Pb", "substrate_atoms": 52, "positions_from_the_learned_potential_A": [[1.96, 2.75, 8.49], [0.01, 1.4, 8.47], [0.01, 0.0, 10.41], [1.96, 4.15, 10.41], [1.96, 2.77, 12.36], [0.0, 1.38, 12.36], [0.0, 0.0, 14.32], [1.96, 4.15, 14.32], [1.96, 2.77, 16.27], [0.0, 1.38, 16.27], [0.0, 5.53, 18.23], [1.96, 4.15, 18.23], [1.96, 2.77, 20.18], [0.0, 1.38, 20.18], [0.0, 0.0, 22.14], [1.96, 4.15, 22.14], [1.96, 2.77, 24.09], [0.0, 1.38, 24.09], [3.9, 0.05, 26.1], [1.95, 4.1, 26.1], [1.95, 2.77, 28.11], [3.91, 1.37, 28.13], [0.01, 0.11, 30.19], [1.91, 4.2, 30.09], [1.96, 3.64, 7.24], [0.01, 0.52, 7.26], [1.96, 8.28, 8.49], [0.01, 6.93, 8.47], [0.01, 5.53, 10.41], [1.96, 9.68, 10.41], [1.96, 8.3, 12.36], [0.0, 6.91, 12.36], [0.0, 5.53, 14.32], [1.96, 9.68, 14.32], [1.96, 8.3, 16.27], [0.0, 6.91, 16.27], [0.0, 11.06, 18.23], [1.96, 9.68, 18.23], [1.96, 8.3, 20.18], [0.0, 6.91, 20.18], [0.0, 5.53, 22.14], [1.96, 9.68, 22.14], [1.96, 8.3, 24.09], [0.0, 6.91, 24.09], [3.91, 5.49, 26.01], [1.94, 9.71, 26.02], [1.94, 8.29, 27.93], [3.89, 6.89, 27.92], [3.87, 5.55, 29.89], [1.98, 9.81, 29.77], [1.96, 9.17, 7.24], [0.01, 6.05, 7.26], [1.44, 1.19, 50.36], [3.84, 2.94, 50.1], [3.67, 0.06, 49.45], [1.77, 7.91, 48.82], [1.78, 6.18, 48.55], [3.74, 5.68, 48.9], [3.75, 3.71, 48.53], [1.79, 4.08, 48.21], [3.74, 1.95, 47.63], [3.68, 10.98, 47.64], [1.74, 10.64, 47.51], [3.71, 9.04, 47.18], [1.72, 8.76, 47.08], [1.77, 6.42, 46.76], [3.73, 4.25, 46.29], [1.77, 4.57, 45.98], [1.78, 2.63, 45.7], [3.71, 2.24, 45.72], [3.7, 0.41, 45.66], [1.77, 8.81, 45.2], [1.76, 5.12, 44.33], [3.71, 7.62, 44.11], [1.77, 10.88, 44.03], [3.74, 2.33, 43.8], [3.71, 9.69, 43.02], [1.8, 7.02, 42.47], [1.83, 5.18, 42.39], [3.72, 4.78, 42.39], [3.73, 2.76, 42.1], [1.77, 3.18, 41.8], [3.73, 0.94, 41.34], [3.74, 9.91, 41.18], [1.76, 9.57, 41.05], [3.74, 7.97, 40.71], [1.72, 7.63, 40.58], [1.75, 5.54, 40.41], [3.72, 3.3, 39.95], [1.76, 3.71, 39.65], [1.78, 1.7, 39.36], [3.66, 1.3, 39.36], [3.71, 10.52, 39.28], [1.79, 7.84, 38.74], [1.76, 4.15, 37.95], [3.71, 6.66, 37.73], [1.77, 9.92, 37.65], [3.74, 1.36, 37.43], [3.7, 8.75, 36.66], [1.77, 6.05, 36.11], [1.79, 4.24, 36.04], [3.74, 3.82, 36.03], [3.74, 1.86, 35.76], [1.79, 2.23, 35.39], [3.77, 0.04, 34.95], [3.81, 8.87, 34.83], [1.74, 8.59, 34.72], [3.69, 7.0, 34.33], [1.71, 6.6, 34.15], [1.77, 4.56, 34.04], [3.76, 2.39, 33.51], [1.81, 2.81, 33.24], [1.81, 0.82, 32.91], [3.75, 0.33, 33.1], [3.71, 9.57, 32.93], [1.68, 6.93, 32.4], [1.86, 3.35, 31.49], [3.36, 7.92, 31.34]], "relaxed_positions_A": [[1.96, 2.75, 8.49], [0.01, 1.4, 8.47], [0.01, 0.0, 10.41], [1.96, 4.15, 10.41], [1.96, 2.77, 12.36], [0.0, 1.38, 12.36], [0.0, 0.0, 14.32], [1.96, 4.15, 14.32], [1.96, 2.77, 16.27], [0.0, 1.38, 16.27], [0.0, 5.53, 18.23], [1.96, 4.15, 18.23], [1.96, 2.77, 20.18], [0.0, 1.38, 20.18], [0.0, 0.0, 22.14], [1.96, 4.15, 22.14], [1.96, 2.77, 24.09], [0.0, 1.38, 24.09], [3.91, 0.05, 26.1], [1.97, 4.12, 26.08], [1.96, 2.79, 28.1], [3.93, 1.39, 28.12], [-0.01, 0.15, 30.2], [1.94, 4.2, 30.1], [1.96, 3.64, 7.24], [0.01, 0.52, 7.26], [1.96, 8.28, 8.49], [0.01, 6.93, 8.47], [0.01, 5.53, 10.41], [1.96, 9.68, 10.41], [1.96, 8.3, 12.36], [0.0, 6.91, 12.36], [0.0, 5.53, 14.32], [1.96, 9.68, 14.32], [1.96, 8.3, 16.27], [0.0, 6.91, 16.27], [0.0, 11.06, 18.23], [1.96, 9.68, 18.23], [1.96, 8.3, 20.18], [0.0, 6.91, 20.18], [0.0, 5.53, 22.14], [1.96, 9.68, 22.14], [1.96, 8.3, 24.09], [0.0, 6.91, 24.09], [3.92, 5.49, 26.0], [1.95, 9.72, 26.02], [1.95, 8.3, 27.94], [3.91, 6.89, 27.91], [3.9, 5.55, 29.89], [1.96, 9.85, 29.77], [1.96, 9.17, 7.24], [0.01, 6.05, 7.26], [1.44, 1.18, 50.34], [3.84, 2.93, 50.08], [3.68, 0.05, 49.43], [1.77, 7.9, 48.8], [1.79, 6.16, 48.53], [3.74, 5.67, 48.88], [3.75, 3.7, 48.51], [1.79, 4.06, 48.19], [3.74, 1.93, 47.61], [3.68, 10.97, 47.62], [1.75, 10.62, 47.49], [3.71, 9.03, 47.16], [1.72, 8.75, 47.06], [1.77, 6.41, 46.74], [3.74, 4.23, 46.27], [1.77, 4.56, 45.96], [1.78, 2.62, 45.68], [3.71, 2.22, 45.7], [3.7, 0.39, 45.64], [1.77, 8.8, 45.18], [1.76, 5.1, 44.31], [3.71, 7.61, 44.09], [1.77, 10.87, 44.01], [3.74, 2.31, 43.78], [3.72, 9.68, 43.0], [1.8, 7.01, 42.45], [1.83, 5.17, 42.37], [3.72, 4.76, 42.37], [3.73, 2.75, 42.08], [1.77, 3.17, 41.78], [3.73, 0.92, 41.32], [3.74, 9.9, 41.16], [1.77, 9.56, 41.03], [3.74, 7.95, 40.69], [1.72, 7.61, 40.56], [1.76, 5.53, 40.39], [3.72, 3.28, 39.93], [1.76, 3.7, 39.63], [1.78, 1.69, 39.34], [3.67, 1.28, 39.34], [3.71, 10.51, 39.26], [1.79, 7.83, 38.72], [1.76, 4.14, 37.93], [3.71, 6.64, 37.71], [1.77, 9.9, 37.63], [3.74, 1.35, 37.41], [3.7, 8.75, 36.65], [1.77, 6.03, 36.11], [1.79, 4.22, 36.01], [3.73, 3.79, 36.0], [3.75, 1.83, 35.73], [1.79, 2.21, 35.36], [3.76, 0.03, 34.93], [3.78, 8.85, 34.8], [1.72, 8.58, 34.71], [3.68, 6.99, 34.34], [1.7, 6.59, 34.14], [1.76, 4.55, 34.03], [3.75, 2.37, 33.49], [1.81, 2.79, 33.23], [1.81, 0.8, 32.89], [3.69, 0.31, 33.05], [3.68, 9.55, 32.91], [1.66, 6.9, 32.4], [1.88, 3.35, 31.49], [3.24, 7.91, 31.27]], "largest_force_eV_per_A": 0.029}, "notes_on_the_results": {"warnings": ["Alone, the slab of SiGe has states deep in its gap, as a face that isn't fully reconstructed does. Its bare levels, the dipole and the work may therefore be far from a real surface's, and so may the line-up where the crystals hardly bond.", "PbTi₃O₇'s bare levels, and so the dipole, are those of its partly filled plane, and may be far from a real surface's. So may the line-up, where the crystals hardly bond.", "The joined cell has rearranged, moving an atom of Pb in PbTi₃O₇ by 2.3 Å, and another search could end elsewhere."]}, "run_times": ["structure search with the learned potential PET-MAD and D3 (118 atoms): 287 s on 16 vCPUs (AMD EPYC).", "r²SCAN+rVV10 potentials and edges of a bulk crystal in our DFT code, 2 runs (2 to 22 atoms): 3 to 18 s each on 16 vCPUs (AMD EPYC).", "HSE06 band edges of a bulk crystal in our DFT code (2 atoms): 4 s on 16 vCPUs (AMD EPYC).", "HSE06 band edges of a bulk crystal in our DFT code (22 atoms): 10 s on 60 vCPUs (AMD EPYC).", "r²SCAN+rVV10 relaxation of a slab in our DFT code, 3 runs (52 to 118 atoms): 59 to 397 s each on 16 vCPUs (Intel Xeon).", "r²SCAN+rVV10 single point of a slab in our DFT code, 3 runs (52 to 118 atoms): 38 to 146 s each on 16 vCPUs (Intel Xeon)."]}